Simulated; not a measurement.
{"material": "P-4m2 HgCdTe₂(100) [zincblende (110)] on P6₃mc CdSe(10-10)", "family": "junctions of semiconductors and insulators", "design": {"substrate": "CdSe", "film": "HgCdTe2", "fit": 1}, "method": "One abrupt interface between two stoichiometric slabs in vacuum, at 0 K, with the film strained to the substrate. Indices are on the axes of each space group's standard setting. Each crystal was relaxed beforehand in r²SCAN+rVV10 in VASP. The learned potential PET-MAD ranked its faces and endings, and with D3 chose the arrangement, and but for magnetic metals and some other magnets set the film's thinning and inner displacements and each slab's far face, which DFT holds as they are. r²SCAN+rVV10 in our DFT code (PAW, 480 eV, dipole correction) relaxed up to 6 Å on each side of the interface, and the same atoms of each slab alone, for up to three pairs of endings. The values are those of the pair with the highest work of separation less the cost of its two cuts, which is the potential's less what the bare slabs gain in DFT. Band edges are those of the unstrained bulk crystals in HSE06, plus any spin–orbit shift from r²SCAN in VASP, lined up by the atoms' potentials in each slab's middle, and followed to the interface along any field there.", "check_against_measurements": {"summary": "The valence offsets were compared with published measurements on 103 pairs, whatever face was measured, and the conduction offsets on 40, many of them derived from measured gaps. They were 0.91 and 0.93 eV off (root mean square). Half of the valence offsets were within 0.38 eV, but 19 missed by over 1 eV, and the worst by 3.9 eV. Sorted afterwards, those with a face that is said to be made neutral by a partly filled plane, or with a warning of a field, did no better than predicting no change, and those with a gap of over 6 eV were about 1.2 eV off. The work and the dipole are unchecked. About a fifth of the library was added after this comparison: most of its magnets, ordered alloys and semimetals, every crystal of over 24 atoms, and those with Pr, Nd or a noble gas.", "properties": {"valence offset": {"bar": "missed, with a mean error in a change of 0.92 eV, against a bar of 0.35 and 1.76 for predicting no change", "least_change_taken_as_resolved": "0.95 eV"}, "conduction offset": {"bar": "missed, with a mean error in a change of 0.70 eV, against a bar of 0.35 and 1.42 for predicting no change", "least_change_taken_as_resolved": "0.95 eV"}}}, "warnings": ["Spin–orbit coupling may close or invert HgCdTe₂'s gap, which these edges don't allow for, so they may be out by a few tenths of an eV.", "Under this face, HgCdTe₂'s ordered cell has planes with unlike shares of Hg and Cd, where a random alloy's are alike. So its bare levels and the values belong to this ordering and ending, and needn't be the alloy's.", "HgCdTe₂ is a small ordered cell, which stands for a crystal whose mixed atoms are usually disordered. Its gap and band edges may differ from a random one's by a few tenths of an eV.", "Nothing tests how far the two crystals would react in time, or whether this interface could be grown. Other faces, endings or oxygen contents can give very different values."], "substrate": {"formula": "CdSe", "space_group": "P6_3mc", "lattice_lengths_A": [4.328, 4.328, 7.049], "face": "(10-10)", "cells_in_the_ending": 1, "outer_planes_before_relaxing": "CdSe, CdSe at 1.2 Å", "on_the_relaxed_bare_face": "each element's outermost atom lies at a depth of 0.0 Å for Se and 0.8 Å for Cd", "hse06_gap_eV": 1.46, "r2scan_rvv10_gap_without_spin_orbit_coupling_eV": 1.08, "spin_orbit_coupling_included": true, "bare_ionisation_energy_eV": 6.23, "bare_electron_affinity_eV": 4.77}, "film": {"formula": "HgCdTe2", "space_group": "P-4m2", "lattice_lengths_A": [4.609, 4.609, 6.555], "face": "(100)", "cells_in_the_ending": 1, "outer_planes_before_relaxing": "CdTe, HgTe at 2.3 Å", "on_the_relaxed_bare_face": "each element's outermost atom lies at a depth of 0.0 Å for Te, 0.8 Å for Cd and 2.4 Å for Hg", "note": "The lattice lengths are the unstrained crystal's, and the bare levels the strained film's.", "hse06_gap_eV": 0.43, "r2scan_rvv10_gap_without_spin_orbit_coupling_eV": 0.29, "spin_orbit_coupling_included": true, "bare_ionisation_energy_eV": 5.1, "bare_electron_affinity_eV": 4.67}, "fit": "5 cells of HgCdTe₂(100) on 5 of CdSe(10-10), with [011] along [1-21-3], in 152.5 Å² and 220 atoms; the film is strained by +3.3% and −2.2% in the plane and −0.7% along its normal", "values": {"valence_offset_eV": 0.73, "conduction_offset_eV": -0.3, "work_of_separation_J_per_m2": 0.26, "shortest_distance_across_A": 2.77, "interface_dipole_eV": -0.4, "alignment": "straddling (type I), with the lower conduction edge in HgCdTe₂ and the higher valence edge in HgCdTe₂"}, "standard_errors": {}, "definitions": {"valence_offset_eV": "The film's valence edge less the substrate's.", "conduction_offset_eV": "The film's conduction edge less the substrate's.", "work_of_separation_J_per_m2": "The energy to part the interface into two relaxed slabs, with the film still strained.", "shortest_distance_across_A": "The shortest distance between an atom of the substrate and one of the film.", "interface_dipole_eV": "How far joining raises the film's levels against the substrate's, from where a common vacuum level puts them."}, "search": ["the learned potential PET-MAD, with D3's dispersion, relaxed 32 placings of 2 pairs of endings, and has a work of separation of 0.28 J/m² for this one", "CdSe ends, before relaxing and in one cell of its face, in CdSe, CdSe at 1.2 Å", "HgCdTe₂ ends, before relaxing and in one cell of its face, in CdTe, HgTe at 2.3 Å", "HgCdTe₂'s indices are on its ordered cell's axes, and its (100) is the (110) face of its parent zincblende"], "other_endings": ["in the same DFT with HgCdTe₂ ending in HgTe, CdTe at 2.3 Å, which ranks 0.03 J/m² behind: valence offset +0.46 eV, conduction offset −0.56 eV, dipole −0.54 eV and work of separation 0.23 J/m², with a bare ionisation energy of 5.22 eV for HgCdTe₂ and Hg–Se nearest across (its joined cell's furthest atom, of Hg, moved 1.26 Å; less sure, for a rearranged joined cell)"], "bonding": "shortest distance across 2.77 Å (Cd–Se, the film's atom first); contacts within 1.17 times their covalent radii and 0.7 Å of both atoms' shortest: Cd–Se 2.0 per nm² at 2.77–2.90 Å, Te–Cd 2.0 per nm² at 2.88–3.06 Å", "structure": {"cell_A": [[4.328, 7.049, 0.0], [-17.314, 7.049, 0.0], [0.0, 0.0, 57.6]], "symbols": "Cd Se Cd Se Cd Se Cd Se Cd Se Cd Se Cd Se Cd Se Cd Se Cd Se Cd Se Cd Se Cd Se Cd Se Cd Se Cd Se Cd Se Cd Se Cd Se Cd Se Cd Se Cd Se Cd Se Cd Se Cd Se Cd Se Cd Se Cd Se Cd Se Cd Se Cd Se Cd Se Cd Se Cd Se Cd Se Cd Se Cd Se Cd Se Cd Se Cd Se Cd Se Cd Se Cd Se Cd Se Cd Se Cd Se Cd Se Cd Se Cd Se Cd Se Cd Se Cd Se Cd Se Cd Se Cd Se Cd Se Cd Se Cd Se Cd Se Cd Se Hg Te Cd Te Hg Te Cd Te Hg Te Cd Te Hg Te Cd Te Hg Te Cd Te Hg Te Cd Te Hg Te Cd Te Hg Te Cd Te Hg Te Cd Te Hg Te Cd Te Hg Te Cd Te Hg Te Cd Te Hg Te Cd Te Hg Te Cd Te Hg Te Cd Te Hg Te Cd Te Hg Te Cd Te Hg Te Cd Te Hg Te Cd Te Hg Te Cd Te Hg Te Cd Te Hg Te Cd Te Hg Te Cd Te Hg Te Cd Te Hg Te Cd Te", "substrate_atoms": 120, "positions_from_the_learned_potential_A": [[-15.15, 6.54, 7.82], [-10.82, 11.2, 6.98], [-12.99, 10.57, 8.33], [-12.98, 7.85, 8.45], [-12.98, 7.0, 10.97], [-8.66, 11.4, 10.88], [-10.82, 10.57, 12.16], [-10.82, 7.92, 12.16], [-15.15, 7.05, 14.66], [-10.82, 11.44, 14.66], [-12.99, 10.57, 15.91], [-12.99, 7.92, 15.91], [-12.99, 7.05, 18.41], [-8.66, 11.44, 18.41], [-10.82, 10.57, 19.66], [-10.82, 7.92, 19.66], [-15.15, 7.05, 22.15], [-10.82, 11.44, 22.15], [-12.99, 10.44, 23.3], [-12.98, 7.82, 23.49], [-12.9, 7.09, 26.12], [-8.5, 11.43, 25.92], [-10.72, 10.27, 26.5], [-10.76, 7.9, 27.44], [-10.82, 6.54, 7.82], [-6.49, 11.2, 6.98], [-8.66, 10.57, 8.33], [-8.66, 7.85, 8.45], [-8.66, 7.0, 10.97], [-8.66, 4.35, 10.88], [-6.49, 10.57, 12.16], [-6.49, 7.92, 12.16], [-10.82, 7.05, 14.66], [-6.49, 11.44, 14.66], [-8.66, 10.57, 15.91], [-8.66, 7.92, 15.91], [-8.66, 7.05, 18.41], [-8.66, 4.39, 18.41], [-6.49, 10.57, 19.66], [-6.49, 7.92, 19.66], [-10.82, 7.05, 22.15], [-6.49, 11.44, 22.15], [-8.64, 10.58, 23.4], [-8.68, 7.92, 23.39], [-8.94, 6.92, 25.82], [-8.82, 4.24, 26.02], [-6.58, 10.02, 27.15], [-6.6, 7.4, 26.92], [-6.49, 6.54, 7.82], [-6.49, 4.15, 6.98], [-4.33, 10.57, 8.33], [-4.33, 7.85, 8.45], [-4.33, 7.0, 10.97], [-4.33, 4.35, 10.88], [-6.49, 3.52, 12.16], [-2.16, 7.92, 12.16], [-6.49, 7.05, 14.66], [-6.49, 4.39, 14.66], [-4.33, 10.57, 15.91], [-4.33, 7.92, 15.91], [-4.33, 7.05, 18.41], [-4.33, 4.39, 18.41], [-6.49, 3.52, 19.66], [-2.16, 7.92, 19.66], [-6.49, 7.05, 22.15], [-6.49, 4.39, 22.15], [-8.67, 3.53, 23.44], [-4.32, 7.93, 23.39], [-4.21, 7.04, 25.87], [-4.21, 4.36, 25.77], [-6.43, 3.54, 26.91], [-2.25, 7.98, 27.35], [2.17, 6.54, 7.82], [2.16, 4.15, 6.98], [0.0, 3.52, 8.33], [0.0, 0.8, 8.45], [-12.98, 14.05, 10.97], [-12.99, 11.4, 10.88], [-15.15, 10.57, 12.16], [-15.15, 7.92, 12.16], [2.16, 7.05, 14.66], [2.16, 4.39, 14.66], [0.0, 3.52, 15.91], [0.0, 0.87, 15.91], [-12.99, 14.1, 18.41], [-12.99, 11.44, 18.41], [-15.15, 10.57, 19.66], [-15.15, 7.92, 19.66], [2.16, 7.05, 22.15], [2.16, 4.39, 22.15], [0.01, 3.65, 23.45], [0.0, 0.99, 23.24], [-13.0, 14.05, 25.62], [-12.94, 11.39, 25.78], [-15.08, 10.46, 27.01], [-15.28, 7.83, 27.02], [-2.16, 6.54, 7.82], [-2.16, 4.15, 6.98], [-4.33, 3.52, 8.33], [0.0, 7.85, 8.45], [0.0, 7.0, 10.97], [-0.0, 4.35, 10.88], [-2.16, 3.52, 12.16], [2.16, 7.92, 12.16], [-2.16, 7.05, 14.66], [-2.16, 4.39, 14.66], [-4.33, 3.52, 15.91], [0.0, 7.92, 15.91], [-0.0, 7.05, 18.41], [-0.0, 4.39, 18.41], [-2.16, 3.52, 19.66], [2.16, 7.92, 19.66], [-2.16, 7.05, 22.15], [-2.16, 4.39, 22.15], [-4.33, 3.44, 23.29], [-0.01, 7.85, 23.47], [-0.02, 7.21, 26.08], [0.04, 4.5, 25.97], [-2.07, 3.08, 26.49], [2.34, 7.69, 27.14], [-13.22, 11.41, 49.81], [-12.83, 14.02, 50.62], [-15.84, 7.62, 48.21], [-15.15, 10.4, 48.1], [-13.6, 11.19, 45.84], [-12.91, 13.96, 45.84], [-15.77, 7.69, 43.55], [-15.11, 10.45, 43.55], [-13.6, 11.19, 41.27], [-12.91, 13.96, 41.26], [-15.77, 7.69, 38.97], [-15.11, 10.45, 38.98], [-13.6, 11.19, 36.69], [-12.91, 13.96, 36.68], [-15.77, 7.69, 34.4], [-15.11, 10.45, 34.4], [-13.48, 11.36, 32.23], [-17.12, 7.02, 31.99], [-15.42, 7.75, 29.79], [-14.98, 10.54, 29.87], [-11.48, 7.18, 49.81], [-11.1, 9.79, 50.62], [-9.78, 10.44, 48.21], [-13.42, 6.17, 48.1], [-11.87, 6.96, 45.84], [-11.18, 9.73, 45.84], [-9.71, 10.51, 43.55], [-13.38, 6.23, 43.55], [-11.87, 6.96, 41.27], [-11.18, 9.73, 41.26], [-9.71, 10.51, 38.97], [-13.38, 6.23, 38.98], [-11.87, 6.96, 36.69], [-11.18, 9.73, 36.68], [-9.71, 10.51, 34.4], [-13.38, 6.23, 34.4], [-11.86, 6.64, 32.04], [-11.32, 9.57, 32.26], [-9.59, 10.67, 30.52], [-13.18, 6.11, 29.67], [-3.69, 5.77, 49.81], [-3.3, 8.38, 50.62], [-1.99, 9.03, 48.21], [-5.63, 4.76, 48.1], [-4.08, 5.55, 45.84], [-3.39, 8.32, 45.84], [-1.92, 9.1, 43.55], [-5.58, 4.82, 43.55], [-4.08, 5.55, 41.27], [-3.39, 8.32, 41.26], [-1.92, 9.1, 38.97], [-5.58, 4.82, 38.98], [-4.08, 5.55, 36.69], [-3.39, 8.32, 36.68], [-1.92, 9.1, 34.4], [-5.58, 4.82, 34.4], [-4.23, 5.47, 32.01], [-3.58, 8.24, 32.22], [-1.97, 8.88, 30.09], [-5.55, 4.55, 29.64], [-5.42, 10.0, 49.81], [-9.36, 5.56, 50.62], [-8.05, 6.21, 48.21], [-7.36, 8.99, 48.1], [-5.81, 9.78, 45.84], [-9.45, 5.5, 45.84], [-7.98, 6.28, 43.55], [-7.32, 9.04, 43.55], [-5.81, 9.78, 41.27], [-9.45, 5.5, 41.26], [-7.98, 6.28, 38.97], [-7.32, 9.04, 38.98], [-5.81, 9.78, 36.69], [-9.45, 5.5, 36.68], [-7.98, 6.28, 34.4], [-7.32, 9.04, 34.4], [-5.7, 10.14, 32.31], [-9.21, 5.73, 31.9], [-7.28, 6.7, 29.59], [-7.16, 9.46, 29.94], [-1.96, 1.54, 49.81], [-1.57, 4.15, 50.62], [-0.25, 4.8, 48.21], [0.43, 7.58, 48.1], [-2.35, 1.32, 45.84], [-1.66, 4.09, 45.84], [-0.19, 4.87, 43.55], [0.48, 7.64, 43.55], [-2.35, 1.32, 41.27], [-1.66, 4.09, 41.26], [-0.19, 4.87, 38.97], [0.48, 7.64, 38.98], [-2.35, 1.32, 36.69], [-1.66, 4.09, 36.68], [-0.19, 4.87, 34.4], [0.48, 7.64, 34.4], [-2.33, 1.23, 32.1], [-1.78, 4.04, 32.2], [0.13, 5.01, 30.48], [0.48, 7.65, 29.91]], "relaxed_positions_A": [[-15.15, 6.54, 7.82], [-10.82, 11.2, 6.98], [-12.99, 10.57, 8.33], [-12.98, 7.85, 8.45], [-12.98, 7.0, 10.97], [-8.66, 11.4, 10.88], [-10.82, 10.57, 12.16], [-10.82, 7.92, 12.16], [-15.15, 7.05, 14.66], [-10.82, 11.44, 14.66], [-12.99, 10.57, 15.91], [-12.99, 7.92, 15.91], [-12.99, 7.05, 18.41], [-8.66, 11.44, 18.41], [-10.82, 10.57, 19.66], [-10.82, 7.92, 19.66], [-15.15, 7.05, 22.15], [-10.82, 11.44, 22.15], [-12.99, 10.45, 23.31], [-12.98, 7.82, 23.49], [-12.91, 7.09, 26.12], [-8.5, 11.43, 25.92], [-10.73, 10.26, 26.51], [-10.77, 7.89, 27.43], [-10.82, 6.54, 7.82], [-6.49, 11.2, 6.98], [-8.66, 10.57, 8.33], [-8.66, 7.85, 8.45], [-8.66, 7.0, 10.97], [-8.66, 4.35, 10.88], [-6.49, 10.57, 12.16], [-6.49, 7.92, 12.16], [-10.82, 7.05, 14.66], [-6.49, 11.44, 14.66], [-8.66, 10.57, 15.91], [-8.66, 7.92, 15.91], [-8.66, 7.05, 18.41], [-8.66, 4.39, 18.41], [-6.49, 10.57, 19.66], [-6.49, 7.92, 19.66], [-10.82, 7.05, 22.15], [-6.49, 11.44, 22.15], [-8.64, 10.59, 23.4], [-8.68, 7.92, 23.38], [-8.94, 6.93, 25.82], [-8.82, 4.25, 26.03], [-6.59, 10.02, 27.15], [-6.6, 7.4, 26.92], [-6.49, 6.54, 7.82], [-6.49, 4.15, 6.98], [-4.33, 10.57, 8.33], [-4.33, 7.85, 8.45], [-4.33, 7.0, 10.97], [-4.33, 4.35, 10.88], [-6.49, 3.52, 12.16], [-2.16, 7.92, 12.16], [-6.49, 7.05, 14.66], [-6.49, 4.39, 14.66], [-4.33, 10.57, 15.91], [-4.33, 7.92, 15.91], [-4.33, 7.05, 18.41], [-4.33, 4.39, 18.41], [-6.49, 3.52, 19.66], [-2.16, 7.92, 19.66], [-6.49, 7.05, 22.15], [-6.49, 4.39, 22.15], [-8.67, 3.54, 23.45], [-4.32, 7.94, 23.38], [-4.22, 7.06, 25.87], [-4.21, 4.38, 25.76], [-6.43, 3.54, 26.89], [-2.25, 7.99, 27.35], [2.17, 6.54, 7.82], [2.16, 4.15, 6.98], [0.0, 3.52, 8.33], [0.0, 0.8, 8.45], [-12.98, 14.05, 10.97], [-12.99, 11.4, 10.88], [-15.15, 10.57, 12.16], [-15.15, 7.92, 12.16], [2.16, 7.05, 14.66], [2.16, 4.39, 14.66], [0.0, 3.52, 15.91], [0.0, 0.87, 15.91], [-12.99, 14.1, 18.41], [-12.99, 11.44, 18.41], [-15.15, 10.57, 19.66], [-15.15, 7.92, 19.66], [2.16, 7.05, 22.15], [2.16, 4.39, 22.15], [0.01, 3.66, 23.46], [0.01, 1.0, 23.22], [-12.99, 14.06, 25.6], [-12.94, 11.41, 25.79], [-15.08, 10.46, 26.99], [-15.28, 7.83, 27.03], [-2.16, 6.54, 7.82], [-2.16, 4.15, 6.98], [-4.33, 3.52, 8.33], [0.0, 7.85, 8.45], [0.0, 7.0, 10.97], [-0.0, 4.35, 10.88], [-2.16, 3.52, 12.16], [2.16, 7.92, 12.16], [-2.16, 7.05, 14.66], [-2.16, 4.39, 14.66], [-4.33, 3.52, 15.91], [0.0, 7.92, 15.91], [0.0, 7.05, 18.41], [0.0, 4.39, 18.41], [-2.16, 3.52, 19.66], [2.16, 7.92, 19.66], [-2.16, 7.05, 22.15], [-2.16, 4.39, 22.15], [-4.33, 3.43, 23.29], [-0.01, 7.85, 23.46], [-0.02, 7.22, 26.09], [0.04, 4.51, 25.97], [-2.07, 3.09, 26.48], [2.34, 7.71, 27.1], [-13.23, 11.41, 49.81], [-12.84, 14.02, 50.62], [-15.85, 7.62, 48.21], [-15.16, 10.4, 48.1], [-13.62, 11.19, 45.84], [-12.93, 13.96, 45.84], [-15.79, 7.69, 43.55], [-15.12, 10.46, 43.55], [-13.62, 11.19, 41.26], [-12.93, 13.96, 41.26], [-15.79, 7.69, 38.97], [-15.12, 10.46, 38.97], [-13.62, 11.19, 36.69], [-12.93, 13.96, 36.68], [-15.79, 7.69, 34.39], [-15.12, 10.46, 34.4], [-13.48, 11.37, 32.24], [-17.13, 7.02, 31.98], [-15.41, 7.76, 29.8], [-14.96, 10.56, 29.86], [-11.5, 7.19, 49.81], [-11.11, 9.8, 50.62], [-9.79, 10.44, 48.21], [-13.43, 6.17, 48.1], [-11.88, 6.96, 45.84], [-11.2, 9.73, 45.84], [-9.73, 10.51, 43.55], [-13.39, 6.23, 43.55], [-11.88, 6.96, 41.26], [-11.2, 9.73, 41.26], [-9.73, 10.51, 38.97], [-13.39, 6.23, 38.97], [-11.88, 6.96, 36.69], [-11.2, 9.73, 36.68], [-9.73, 10.51, 34.39], [-13.39, 6.23, 34.4], [-11.86, 6.61, 32.05], [-11.34, 9.55, 32.27], [-9.58, 10.66, 30.55], [-13.19, 6.09, 29.68], [-3.71, 5.78, 49.81], [-3.32, 8.39, 50.62], [-2.0, 9.03, 48.21], [-5.64, 4.76, 48.1], [-4.09, 5.55, 45.84], [-3.4, 8.32, 45.84], [-1.94, 9.1, 43.55], [-5.6, 4.82, 43.55], [-4.09, 5.55, 41.26], [-3.4, 8.32, 41.26], [-1.94, 9.1, 38.97], [-5.6, 4.82, 38.97], [-4.09, 5.55, 36.69], [-3.4, 8.32, 36.68], [-1.94, 9.1, 34.39], [-5.6, 4.82, 34.4], [-4.22, 5.46, 32.02], [-3.61, 8.24, 32.23], [-1.99, 8.88, 30.1], [-5.54, 4.53, 29.64], [-5.44, 10.0, 49.81], [-9.38, 5.57, 50.62], [-8.06, 6.21, 48.21], [-7.37, 8.99, 48.1], [-5.82, 9.78, 45.84], [-9.46, 5.5, 45.84], [-8.0, 6.28, 43.55], [-7.33, 9.05, 43.55], [-5.82, 9.78, 41.26], [-9.46, 5.5, 41.26], [-8.0, 6.28, 38.97], [-7.33, 9.05, 38.97], [-5.82, 9.78, 36.69], [-9.46, 5.5, 36.68], [-8.0, 6.28, 34.39], [-7.33, 9.05, 34.4], [-5.71, 10.16, 32.33], [-9.2, 5.73, 31.89], [-7.24, 6.71, 29.58], [-7.15, 9.46, 29.94], [-1.98, 1.55, 49.81], [-1.59, 4.16, 50.62], [-0.27, 4.8, 48.21], [0.42, 7.58, 48.1], [-2.36, 1.32, 45.84], [-1.67, 4.09, 45.84], [-0.21, 4.87, 43.55], [0.46, 7.64, 43.55], [-2.36, 1.32, 41.26], [-1.67, 4.09, 41.26], [-0.21, 4.87, 38.97], [0.46, 7.64, 38.97], [-2.36, 1.32, 36.69], [-1.67, 4.09, 36.68], [-0.21, 4.87, 34.39], [0.46, 7.64, 34.4], [-2.34, 1.21, 32.1], [-1.79, 4.02, 32.2], [0.13, 5.0, 30.51], [0.45, 7.63, 29.92]], "largest_force_eV_per_A": 0.02}, "run_times": ["structure search with the learned potential PET-MAD and D3 (220 atoms): 224 s on 16 vCPUs (Intel Xeon).", "r²SCAN+rVV10 potentials and edges of a bulk crystal in our DFT code, 2 runs (4 atoms): 4 to 6 s each on 16 vCPUs (AMD EPYC).", "HSE06 band edges of a bulk crystal in our DFT code, 2 runs (4 atoms): 8 to 26 s each on 16 vCPUs (AMD EPYC, Intel Xeon).", "r²SCAN+rVV10 relaxation of a slab in our DFT code, 2 runs (220 atoms): 570 to 1,001 s each on 60 vCPUs (AMD EPYC).", "r²SCAN+rVV10 single point of a slab in our DFT code, 2 runs (220 atoms): 357 to 434 s each on 60 vCPUs (AMD EPYC).", "r²SCAN+rVV10 relaxation of a slab in our DFT code, 3 runs (100 to 120 atoms): 123 to 180 s each on 16 vCPUs (AMD EPYC).", "r²SCAN+rVV10 single point of a slab in our DFT code, 3 runs (100 to 120 atoms): 253 to 273 s each on 16 vCPUs (AMD EPYC, Intel Xeon).", "r²SCAN+rVV10 relaxation of a slab in our DFT code, with no result as it stopped with an error, 4 runs: 345 to 567 s each on 16 vCPUs (AMD EPYC, Intel Xeon)."]}